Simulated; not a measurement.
{"formula": "MgMnCr4Se8", "space_group": "F-43m", "property": "magnetic ground state among collinear orders", "method": {"name": "r²SCAN", "program": "dft", "known_error": "On insulators without a U in our tests, it told rightly whether a magnet has a net moment or is an antiferromagnet in 124 of 135, missed measured ordered moments by 0.4 μB on average, and gave an order to 9 of 22 that really have none. Its competing phases and elements may have used one too. Put on one zero, their energies agreed within 0.13 meV per atom in nine of ten, but about one magnetic run in fifty ended in another state."}, "notes": ["The moments are spins alone, and a site's is that within a sphere whose radius is about 0.4 of its atom's shortest bond.", "A label such as Se1 counts that element's sites, in the structure's order."], "caution": "Some of these results are doubtful; see the notes after them.", "structure": {"cell": {"a": 10.688}, "sites": [["Mg", "4a", 0, 0, 0], ["Mn", "4c", 0.25, 0.25, 0.25], ["Cr", "16e", 0.6253, 0.6253, 0.6253], ["Se", "16e", 0.3859, 0.3859, 0.3859], ["Se", "16e", 0.8628, 0.8628, 0.8628]], "relaxed_in": "r²SCAN", "starting_structure": "a guess, made by putting other elements into another crystal's structure, and relaxing or resizing it with learned potentials"}, "values": {"magnetic_order": "ferromagnetic", "kind_of_order_is_decided_in_this_method": true, "net_moment_μB_per_formula_unit": 17.0, "magnetisation_T": 0.65, "site_moments_μB": {"Mn": 4.24, "Cr": 3.0, "Se1": -0.09, "Se2": -0.09}, "list_of_orders": [{"order": "parallel spins", "energy_meV_per_magnetic_atom": 0}, {"order": "spins opposed in half of the Cr–Cr pairs at 3.77 Å, none at 3.79 Å and 1/4 of the Cr–Mn pairs at 4.43 Å", "energy_meV_per_magnetic_atom": 15.2}, {"order": "spins opposed in none of the Cr–Cr pairs at 3.77 Å, 2/3 at 3.79 Å and 1/3 of the Cr–Mn pairs at 4.43 Å", "energy_meV_per_magnetic_atom": 22}, {"order": "Cr opposed to Mn (spins opposed in none of the Cr–Cr pairs at 3.77 Å, none at 3.79 Å and all of the Cr–Mn pairs at 4.43 Å)", "energy_meV_per_magnetic_atom": 22}]}, "ground_state": {"method": "r²SCAN", "program": "dft", "energy_above_hull_meV_per_atom": 0}, "notes_on_the_results": {"notes": ["By their coarse meshes of k-points, the list's energies can be several meV off.", "This is the lowest state found from ten collinear starts. The list's distances and energies, per Mn or Cr atom, are from rougher runs with fewer k-points, on the structure relaxed from parallel spins. With the two compared states relaxed and with the full k-points, the best other state lies 14.4 meV per Mn or Cr atom higher. The gap depends on the magnetic order: on the k-points of the final runs in r²SCAN, an order with opposed spins at +14.4 meV per Mn or Cr atom has a gap about 0.4 eV wider than the given order's. The list leaves out further states, from +26 up.", "Without a U, the gap in r²SCAN of a compound with moments on an open d shell can be several times too narrow."]}}